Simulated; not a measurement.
{"series": "On bare monoclinic HfO₂(-111), MF₅ hands one F to one Hf atom, while the rest of it bonds to an O atom", "what_changes": "the central atom M", "about": "These values are gathered from the members' own records, and the series may have further members that aren't given here. A pair of members is compared in the methods that have both. The methods disagree on it if two put it in opposite orders, each by more than any stated margin, and it's otherwise too close to tell if one is within that margin. Signs are counted likewise. A percentage is null where the mean size is within the margin. Agreement between methods doesn't show that they're right.", "quantities": [{"quantity": "the barrier from the lowest earlier minimum on the surface to the saddle, in eV", "methods_and_checks": ["A model of a step in thermal atomic layer etching. Materials and reagents are varied systematically, so this pair needn't be a known or workable etch. A star marks what is bound to the surface. Each gas is the one written molecule, though some would condense or form dimers, as those of Al and Ga do strongly. Plane-wave PAW DFT on slabs in the DFT code, with no zero-point terms. A learned potential proposed the structures, r²SCAN+rVV10 converged them, and any other method is a single point on those. This sort of step hasn't been checked against measurements on surfaces. RPBE has no dispersion term, so can put a state that dispersion binds, as it does a large adsorbed molecule, far too high. The methods' agreement is therefore also counted without it. A search with twice the effort and another seed led DFT to a highest saddle or a product over 0.1 eV lower in 8 of 28 repeated cases (by up to 1.19 eV), and to another sort of outcome in 3. On bare oxides alone, it found a lower one in 4 of 7. Products in which the halogen has also taken the site of one of the surface's O weren't sought, so the series leave out the few that turned up. "], "members": [{"member": "Nb", "note": "O* + NbF₅ → O–NbF₄* + F*. Nb goes to a bridging O of the same Hf atom. The Nb–O bond is already made at the path's start, and its forming may have a barrier.", "r²SCAN+rVV10": 0.45, "HSE06-D3(BJ)": 0.46, "rev-vdW-DF2": 0.45, "RPBE": 0.45, "ωB97M-V": 0.49}, {"member": "Ta", "note": "O* + TaF₅ → O–TaF₄* + F*. Ta goes to a bridging O that isn't bonded to that Hf atom. The Ta–O bond is already made at the path's start, and its forming may have a barrier. No path was converged up to one of its minima, so a higher saddle may lie there. Its own record lists a doubt.", "r²SCAN+rVV10": 0.58, "HSE06-D3(BJ)": 0.69, "rev-vdW-DF2": 0.69, "RPBE": 1.06, "ωB97M-V": 0.64}], "agreement": {"margin": 0.03, "all methods but RPBE": {"on_each_member's_sign": {"agree": 2, "disagree": 0}, "on_each_pair's_order": {"agree": 1, "disagree": 0}}, "all methods": {"on_each_member's_sign": {"agree": 2, "disagree": 0}, "on_each_pair's_order": {"agree": 1, "disagree": 0}}, "HSE06-D3(BJ) against r²SCAN+rVV10": {"on_each_member's_sign": {"agree": 2, "disagree": 0}, "on_each_pair's_order": {"agree": 1, "disagree": 0}, "mean_difference": 0.06, "mean_absolute_difference_as_percent_of_the_mean_size": 11.7, "mean_absolute_difference_in_changes_between_members_as_percent_of_their_mean_size": 76.9}, "rev-vdW-DF2 against r²SCAN+rVV10": {"on_each_member's_sign": {"agree": 2, "disagree": 0}, "on_each_pair's_order": {"agree": 1, "disagree": 0}, "mean_difference": 0.055, "mean_absolute_difference_as_percent_of_the_mean_size": 10.7, "mean_absolute_difference_in_changes_between_members_as_percent_of_their_mean_size": 84.6}, "ωB97M-V against r²SCAN+rVV10": {"on_each_member's_sign": {"agree": 2, "disagree": 0}, "on_each_pair's_order": {"agree": 1, "disagree": 0}, "mean_difference": 0.05, "mean_absolute_difference_as_percent_of_the_mean_size": 9.7, "mean_absolute_difference_in_changes_between_members_as_percent_of_their_mean_size": 15.4}, "RPBE against r²SCAN+rVV10": {"on_each_member's_sign": {"agree": 2, "disagree": 0}, "on_each_pair's_order": {"agree": 1, "disagree": 0}, "mean_difference": 0.24, "mean_absolute_difference_as_percent_of_the_mean_size": 46.6, "mean_absolute_difference_in_changes_between_members_as_percent_of_their_mean_size": 369.2}}}, {"quantity": "the largest rise on the whole way from the reactants to the products, any desorption included, in eV", "methods_and_checks": ["A model of a step in thermal atomic layer etching. Materials and reagents are varied systematically, so this pair needn't be a known or workable etch. A star marks what is bound to the surface. Each gas is the one written molecule, though some would condense or form dimers, as those of Al and Ga do strongly. Plane-wave PAW DFT on slabs in the DFT code, with no zero-point terms. A learned potential proposed the structures, r²SCAN+rVV10 converged them, and any other method is a single point on those. This sort of step hasn't been checked against measurements on surfaces. RPBE has no dispersion term, so can put a state that dispersion binds, as it does a large adsorbed molecule, far too high. The methods' agreement is therefore also counted without it. A search with twice the effort and another seed led DFT to a highest saddle or a product over 0.1 eV lower in 8 of 28 repeated cases (by up to 1.19 eV), and to another sort of outcome in 3. On bare oxides alone, it found a lower one in 4 of 7. Products in which the halogen has also taken the site of one of the surface's O weren't sought, so the series leave out the few that turned up. "], "members": [{"member": "Nb", "note": "O* + NbF₅ → O–NbF₄* + F*. Nb goes to a bridging O of the same Hf atom. The Nb–O bond is already made at the path's start, and its forming may have a barrier.", "r²SCAN+rVV10": 0.45, "HSE06-D3(BJ)": 0.46, "rev-vdW-DF2": 0.45, "RPBE": 0.45, "ωB97M-V": 0.49}, {"member": "Ta", "note": "O* + TaF₅ → O–TaF₄* + F*. Ta goes to a bridging O that isn't bonded to that Hf atom. The Ta–O bond is already made at the path's start, and its forming may have a barrier. No path was converged up to one of its minima, so a higher saddle may lie there. Its own record lists a doubt.", "r²SCAN+rVV10": 0.58, "HSE06-D3(BJ)": 0.69, "rev-vdW-DF2": 0.69, "RPBE": 1.06, "ωB97M-V": 0.64}], "agreement": {"margin": 0.03, "all methods but RPBE": {"on_each_member's_sign": {"agree": 2, "disagree": 0}, "on_each_pair's_order": {"agree": 1, "disagree": 0}}, "all methods": {"on_each_member's_sign": {"agree": 2, "disagree": 0}, "on_each_pair's_order": {"agree": 1, "disagree": 0}}, "HSE06-D3(BJ) against r²SCAN+rVV10": {"on_each_member's_sign": {"agree": 2, "disagree": 0}, "on_each_pair's_order": {"agree": 1, "disagree": 0}, "mean_difference": 0.06, "mean_absolute_difference_as_percent_of_the_mean_size": 11.7, "mean_absolute_difference_in_changes_between_members_as_percent_of_their_mean_size": 76.9}, "rev-vdW-DF2 against r²SCAN+rVV10": {"on_each_member's_sign": {"agree": 2, "disagree": 0}, "on_each_pair's_order": {"agree": 1, "disagree": 0}, "mean_difference": 0.055, "mean_absolute_difference_as_percent_of_the_mean_size": 10.7, "mean_absolute_difference_in_changes_between_members_as_percent_of_their_mean_size": 84.6}, "ωB97M-V against r²SCAN+rVV10": {"on_each_member's_sign": {"agree": 2, "disagree": 0}, "on_each_pair's_order": {"agree": 1, "disagree": 0}, "mean_difference": 0.05, "mean_absolute_difference_as_percent_of_the_mean_size": 9.7, "mean_absolute_difference_in_changes_between_members_as_percent_of_their_mean_size": 15.4}, "RPBE against r²SCAN+rVV10": {"on_each_member's_sign": {"agree": 2, "disagree": 0}, "on_each_pair's_order": {"agree": 1, "disagree": 0}, "mean_difference": 0.24, "mean_absolute_difference_as_percent_of_the_mean_size": 46.6, "mean_absolute_difference_in_changes_between_members_as_percent_of_their_mean_size": 369.2}}}, {"quantity": "the saddle's energy from the gas, in eV", "methods_and_checks": ["A model of a step in thermal atomic layer etching. Materials and reagents are varied systematically, so this pair needn't be a known or workable etch. A star marks what is bound to the surface. Each gas is the one written molecule, though some would condense or form dimers, as those of Al and Ga do strongly. Plane-wave PAW DFT on slabs in the DFT code, with no zero-point terms. A learned potential proposed the structures, r²SCAN+rVV10 converged them, and any other method is a single point on those. This sort of step hasn't been checked against measurements on surfaces. RPBE has no dispersion term, so can put a state that dispersion binds, as it does a large adsorbed molecule, far too high. The methods' agreement is therefore also counted without it. A search with twice the effort and another seed led DFT to a highest saddle or a product over 0.1 eV lower in 8 of 28 repeated cases (by up to 1.19 eV), and to another sort of outcome in 3. On bare oxides alone, it found a lower one in 4 of 7. Products in which the halogen has also taken the site of one of the surface's O weren't sought, so the series leave out the few that turned up. "], "members": [{"member": "Nb", "note": "O* + NbF₅ → O–NbF₄* + F*. Nb goes to a bridging O of the same Hf atom. The Nb–O bond is already made at the path's start, and its forming may have a barrier.", "r²SCAN+rVV10": -3.05, "HSE06-D3(BJ)": -3.04, "rev-vdW-DF2": -2.5, "RPBE": -1.27, "ωB97M-V": -3.09}, {"member": "Ta", "note": "O* + TaF₅ → O–TaF₄* + F*. Ta goes to a bridging O that isn't bonded to that Hf atom. The Ta–O bond is already made at the path's start, and its forming may have a barrier. No path was converged up to one of its minima, so a higher saddle may lie there. Its own record lists a doubt.", "r²SCAN+rVV10": -3.0, "HSE06-D3(BJ)": -2.88, "rev-vdW-DF2": -2.32, "RPBE": -0.74, "ωB97M-V": -3.03}], "agreement": {"margin": 0.03, "all methods but RPBE": {"on_each_member's_sign": {"agree": 2, "disagree": 0}, "on_each_pair's_order": {"agree": 1, "disagree": 0}}, "all methods": {"on_each_member's_sign": {"agree": 2, "disagree": 0}, "on_each_pair's_order": {"agree": 1, "disagree": 0}}, "HSE06-D3(BJ) against r²SCAN+rVV10": {"on_each_member's_sign": {"agree": 2, "disagree": 0}, "on_each_pair's_order": {"agree": 1, "disagree": 0}, "mean_difference": 0.065, "mean_absolute_difference_as_percent_of_the_mean_size": 2.1, "mean_absolute_difference_in_changes_between_members_as_percent_of_their_mean_size": 220.0}, "rev-vdW-DF2 against r²SCAN+rVV10": {"on_each_member's_sign": {"agree": 2, "disagree": 0}, "on_each_pair's_order": {"agree": 1, "disagree": 0}, "mean_difference": 0.615, "mean_absolute_difference_as_percent_of_the_mean_size": 20.3, "mean_absolute_difference_in_changes_between_members_as_percent_of_their_mean_size": 260.0}, "ωB97M-V against r²SCAN+rVV10": {"on_each_member's_sign": {"agree": 2, "disagree": 0}, "on_each_pair's_order": {"agree": 1, "disagree": 0}, "mean_difference": -0.035, "mean_absolute_difference_as_percent_of_the_mean_size": 1.2, "mean_absolute_difference_in_changes_between_members_as_percent_of_their_mean_size": 20.0}, "RPBE against r²SCAN+rVV10": {"on_each_member's_sign": {"agree": 2, "disagree": 0}, "on_each_pair's_order": {"agree": 1, "disagree": 0}, "mean_difference": 2.02, "mean_absolute_difference_as_percent_of_the_mean_size": 66.8, "mean_absolute_difference_in_changes_between_members_as_percent_of_their_mean_size": 960.0}}}, {"quantity": "the adsorption energy, in eV", "methods_and_checks": ["A model of a step in thermal atomic layer etching. Materials and reagents are varied systematically, so this pair needn't be a known or workable etch. A star marks what is bound to the surface. Each gas is the one written molecule, though some would condense or form dimers, as those of Al and Ga do strongly. Plane-wave PAW DFT on slabs in the DFT code, with no zero-point terms. A learned potential proposed the structures, r²SCAN+rVV10 converged them, and any other method is a single point on those. This sort of step hasn't been checked against measurements on surfaces. RPBE has no dispersion term, so can put a state that dispersion binds, as it does a large adsorbed molecule, far too high. The methods' agreement is therefore also counted without it. A search with twice the effort and another seed led DFT to a highest saddle or a product over 0.1 eV lower in 8 of 28 repeated cases (by up to 1.19 eV), and to another sort of outcome in 3. On bare oxides alone, it found a lower one in 4 of 7. Products in which the halogen has also taken the site of one of the surface's O weren't sought, so the series leave out the few that turned up. "], "members": [{"member": "Nb", "note": "O* + NbF₅ → O–NbF₄* + F*. The gas is bound as an adduct, by its Nb to the surface's O.", "r²SCAN+rVV10": -3.5, "HSE06-D3(BJ)": -3.5, "rev-vdW-DF2": -2.95, "RPBE": -1.73, "ωB97M-V": -3.58}, {"member": "Ta", "note": "O* + TaF₅ → O–TaF₄* + F*. The gas is bound as an adduct, by its Ta to the surface's O. Its own record lists a doubt.", "r²SCAN+rVV10": -3.58, "HSE06-D3(BJ)": -3.57, "rev-vdW-DF2": -3.01, "RPBE": -1.8, "ωB97M-V": -3.67}], "agreement": {"margin": 0.03, "all methods but RPBE": {"on_each_member's_sign": {"agree": 2, "disagree": 0}, "on_each_pair's_order": {"agree": 1, "disagree": 0}}, "all methods": {"on_each_member's_sign": {"agree": 2, "disagree": 0}, "on_each_pair's_order": {"agree": 1, "disagree": 0}}, "HSE06-D3(BJ) against r²SCAN+rVV10": {"on_each_member's_sign": {"agree": 2, "disagree": 0}, "on_each_pair's_order": {"agree": 1, "disagree": 0}, "mean_difference": 0.005, "mean_absolute_difference_as_percent_of_the_mean_size": 0.1, "mean_absolute_difference_in_changes_between_members_as_percent_of_their_mean_size": 12.5}, "rev-vdW-DF2 against r²SCAN+rVV10": {"on_each_member's_sign": {"agree": 2, "disagree": 0}, "on_each_pair's_order": {"agree": 1, "disagree": 0}, "mean_difference": 0.56, "mean_absolute_difference_as_percent_of_the_mean_size": 15.8, "mean_absolute_difference_in_changes_between_members_as_percent_of_their_mean_size": 25.0}, "ωB97M-V against r²SCAN+rVV10": {"on_each_member's_sign": {"agree": 2, "disagree": 0}, "on_each_pair's_order": {"agree": 1, "disagree": 0}, "mean_difference": -0.085, "mean_absolute_difference_as_percent_of_the_mean_size": 2.4, "mean_absolute_difference_in_changes_between_members_as_percent_of_their_mean_size": 12.5}, "RPBE against r²SCAN+rVV10": {"on_each_member's_sign": {"agree": 2, "disagree": 0}, "on_each_pair's_order": {"agree": 1, "disagree": 0}, "mean_difference": 1.77, "mean_absolute_difference_as_percent_of_the_mean_size": 50.1, "mean_absolute_difference_in_changes_between_members_as_percent_of_their_mean_size": 12.5}}}, {"quantity": "the reaction energy, in eV", "methods_and_checks": ["A model of a step in thermal atomic layer etching. Materials and reagents are varied systematically, so this pair needn't be a known or workable etch. A star marks what is bound to the surface. Each gas is the one written molecule, though some would condense or form dimers, as those of Al and Ga do strongly. Plane-wave PAW DFT on slabs in the DFT code, with no zero-point terms. A learned potential proposed the structures, r²SCAN+rVV10 converged them, and any other method is a single point on those. This sort of step hasn't been checked against measurements on surfaces. RPBE has no dispersion term, so can put a state that dispersion binds, as it does a large adsorbed molecule, far too high. The methods' agreement is therefore also counted without it. A search with twice the effort and another seed led DFT to a highest saddle or a product over 0.1 eV lower in 8 of 28 repeated cases (by up to 1.19 eV), and to another sort of outcome in 3. On bare oxides alone, it found a lower one in 4 of 7. Products in which the halogen has also taken the site of one of the surface's O weren't sought, so the series leave out the few that turned up. "], "members": [{"member": "Nb", "note": "O* + NbF₅ → O–NbF₄* + F*. It's to the lowest product that was found, and not the path's own.", "r²SCAN+rVV10": -3.91, "HSE06-D3(BJ)": -3.8, "rev-vdW-DF2": -3.2, "RPBE": -1.66, "ωB97M-V": -3.95}, {"member": "Ta", "note": "O* + TaF₅ → O–TaF₄* + F*. It's to the lowest product that was found, and not the path's own. In that product the ligand is mainly on another metal atom than the reacting one. Its own record lists a doubt.", "r²SCAN+rVV10": -4.12, "HSE06-D3(BJ)": -4.08, "rev-vdW-DF2": -3.36, "RPBE": -1.81, "ωB97M-V": -4.1}], "agreement": {"margin": 0.03, "all methods but RPBE": {"on_each_member's_sign": {"agree": 2, "disagree": 0}, "on_each_pair's_order": {"agree": 1, "disagree": 0}}, "all methods": {"on_each_member's_sign": {"agree": 2, "disagree": 0}, "on_each_pair's_order": {"agree": 1, "disagree": 0}}, "HSE06-D3(BJ) against r²SCAN+rVV10": {"on_each_member's_sign": {"agree": 2, "disagree": 0}, "on_each_pair's_order": {"agree": 1, "disagree": 0}, "mean_difference": 0.075, "mean_absolute_difference_as_percent_of_the_mean_size": 1.9, "mean_absolute_difference_in_changes_between_members_as_percent_of_their_mean_size": 33.3}, "rev-vdW-DF2 against r²SCAN+rVV10": {"on_each_member's_sign": {"agree": 2, "disagree": 0}, "on_each_pair's_order": {"agree": 1, "disagree": 0}, "mean_difference": 0.735, "mean_absolute_difference_as_percent_of_the_mean_size": 18.3, "mean_absolute_difference_in_changes_between_members_as_percent_of_their_mean_size": 23.8}, "ωB97M-V against r²SCAN+rVV10": {"on_each_member's_sign": {"agree": 2, "disagree": 0}, "on_each_pair's_order": {"agree": 1, "disagree": 0}, "mean_difference": -0.01, "mean_absolute_difference_as_percent_of_the_mean_size": 0.7, "mean_absolute_difference_in_changes_between_members_as_percent_of_their_mean_size": 28.6}, "RPBE against r²SCAN+rVV10": {"on_each_member's_sign": {"agree": 2, "disagree": 0}, "on_each_pair's_order": {"agree": 1, "disagree": 0}, "mean_difference": 2.28, "mean_absolute_difference_as_percent_of_the_mean_size": 56.8, "mean_absolute_difference_in_changes_between_members_as_percent_of_their_mean_size": 28.6}}}]}